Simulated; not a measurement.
{"property": "nucleation of a metal on a surface: a small cluster, flat against heaped", "metal": "Sb", "atoms": 6, "substrate": "graphene", "series": ["Sb clusters on graphene, by the number of atoms", "Clusters of 6 atoms on graphene, by the metal", "Clusters of 6 Sb atoms, by the substrate"], "slab": "It's one free-standing layer. Its cell has 50 atoms.", "method": "Plane-wave PAW DFT, with a dipole correction, a 4×4 k-mesh and 0.05 eV of Gaussian smearing, from which the energies are extrapolated to none. r²SCAN+rVV10 (cutoff 450 eV) chose the structures. PBEsol (420 eV) and rev-vdW-DF2 (420 eV) relaxed those again wherever they give a value, with no wider search. Each of these has its own lattice constant. In the DFT code each final energy had a search for lower electronic states with collinear spins, which doesn't try every magnetic order. There is no spin–orbit, zero-point or thermal term, and no vibrations were calculated. The free atom is in each method's lowest state, which needn't be the real atom's.", "search": "The learned potentials PET-MAD-S v1.6.0 and PET-OMat-S v1.0.0 (with D3) and a third one relaxed 510 random, grown and altered starts, and any that split or came within 4.3 Å of its periodic image was dropped. r²SCAN+rVV10 at 450 eV on a 2×2 k-mesh shifted off Γ began to relax 21 of their low structures, and went on with 8, of which 4 had the full settings. A potential also chose some of the relaxations' steps, but every structure here ends on DFT's own forces (at most 0.06 eV/Å, or 0.08 in the other relaxed methods).", "definitions": "A cluster is heaped if an atom sits on top of others, or stands over 1.2 Å above one and clearly further from the slab, so an upright one counts. Any other is called flat, and can be tilted, puckered or even three-dimensional. Either may be a saddle. One under which a bond of the slab has parted counts apart, as reacted. Reactions, alloying and defects weren't searched for. But for their difference, the energies are of the lower of flat and heaped, and a positive binding is a gain.", "known_errors": "This method missed our own marks against measurements. In r²SCAN+rVV10, dimers' binding on metals had a median error of 47% (0.09 eV; always guessing the measured median gives 34%), too strong in 6 of 14, with the right sign in 10 of 11 changes over 0.1 eV. Lone atoms' binding, nearly all on metals, had a median error of 26% (0.53 eV; always guessing the measured median gives 15%), too strong in 21 of 26, with the right sign in 48 of 62 changes over 0.1 eV. Whether the flat cluster of six is the lower gave the observed wetting in 50 of 59 pairs, and wrongly said 'wets' in 9 and 'does not wet' in 0, while guessing that metals alone are wetted gets 50. No nitride, silica or passivated face was among these. A search of twice the effort from another seed, on 25 random pairs of this sort, ended over 0.1 eV lower for 8 of 129 structures and as much higher for 1 (by at most 1.2 eV, or 11% of that one's binding against free atoms). It found 6 forms that the first hadn't, and missed 3. With a denser mesh (and a metal one layer thicker) or a wider sheet, the binding per atom of 12 clusters of four against free atoms moved by at most 0.09 eV (2%). Heaped less flat moved by at most 0.11 eV (10% of its mean size), but for one case whose new search missed the lowest heap, by 2.0 eV.", "note": "Its flat form's atoms differ in height by 1.1 Å, so that form isn't a level layer.", "energies_eV": {"heaped less flat, for the whole cluster (positive if flat is lower)": {"r²SCAN+rVV10": -1.95, "PBEsol": -1.98, "rev-vdW-DF2": -1.7}, "binding per atom, against lone adatoms": {"r²SCAN+rVV10": 2.16, "PBEsol": 2.56, "rev-vdW-DF2": 2.31}, "binding of the last atom, against a lone adatom": {"r²SCAN+rVV10": 2.66, "PBEsol": 3.16, "rev-vdW-DF2": 2.84}, "binding per atom, against free atoms": {"r²SCAN+rVV10": 2.33, "PBEsol": 2.6, "rev-vdW-DF2": 2.49}, "binding against two clusters, of 4 and 2 atoms": {"r²SCAN+rVV10": 1.27, "PBEsol": 1.42, "rev-vdW-DF2": 1.12}, "binding against two clusters, of 3 and 3 atoms": {"r²SCAN+rVV10": 2.64, "PBEsol": 3.11, "rev-vdW-DF2": 2.62}}, "agreement_on_the_sign": {"heaped less flat, for the whole cluster (positive if flat is lower)": "all 3 methods agree", "binding per atom, against lone adatoms": "all 3 methods agree"}, "structures_in_r²SCAN+rVV10": {"surface_cell_ang": [[12.27, 0.0], [6.14, 10.63]], "flat": {"shape": "three-dimensional", "raised_atoms": 0, "distances_between_neighbours_ang": [2.66, 2.66, 2.68, 2.96, 2.96, 2.96, 2.96], "each_atom's_nearest_in_the_slab_ang": ["C 3.63", "C 3.59", "C 4.63", "C 3.61", "C 4.21", "C 4.21"], "heights_over_the_clean_slab's_highest_atom_but_H_ang": [3.38, 3.56, 4.48, 3.55, 4.18, 4.18], "largest_move_of_a_slab_atom_but_H_ang": 0.04, "bader_charge_e": 0.06, "atoms'_Hirshfeld_moments_muB": [-0.1, -0.4, 0.1, -0.4, 0.4, 0.4], "moment_of_the_cell_muB": 0.0, "work_function_eV": 4.5, "binding_within_the_cluster_lifted_off_and_frozen_eV": 11.19, "binding_of_that_frozen_cluster_to_the_slab_eV": 0.84, "distance_to_its_periodic_image_ang": 6.1, "atoms_from_its_middle_ang": ["Sb -0.54 -1.11 -0.51", "Sb -1.94 2.40 -0.33", "Sb 0.53 1.08 0.59", "Sb 3.09 -0.07 -0.34", "Sb 1.99 -2.41 0.29", "Sb -3.13 0.11 0.29"], "nearest_slab_atoms_ang": ["C -1.86 2.23 -3.92", "C 3.05 -0.61 -3.91", "C -0.63 0.10 -3.93", "C 0.60 -0.60 -3.92", "C -1.86 -0.60 -3.92", "C 0.60 -2.02 -3.92", "C -1.86 -2.02 -3.91", "C 4.28 0.10 -3.90", "C -0.63 -2.73 -3.91", "C -1.86 3.65 -3.90", "C 1.83 0.10 -3.91", "C -3.08 1.52 -3.92", "C -0.63 1.52 -3.92", "C 3.05 -2.02 -3.91", "C 4.28 1.52 -3.89"]}, "heaped": {"shape": "three-dimensional", "raised_atoms": 2, "distances_between_neighbours_ang": [2.86, 2.86, 2.86, 2.86, 2.86, 2.86, 2.9, 2.9, 2.9], "each_atom's_nearest_in_the_slab_ang": ["C 6.18", "C 3.64", "C 3.64", "C 6.28", "C 3.68", "C 3.66"], "heights_over_the_clean_slab's_highest_atom_but_H_ang": [6.08, 3.61, 3.59, 6.1, 3.61, 3.63], "largest_move_of_a_slab_atom_but_H_ang": 0.04, "bader_charge_e": 0.05, "atoms'_Hirshfeld_moments_muB": [0.0, 0.0, 0.0, 0.0, 0.0, 0.0], "moment_of_the_cell_muB": 0.0, "work_function_eV": 4.45, "binding_within_the_cluster_lifted_off_and_frozen_eV": 13.29, "binding_of_that_frozen_cluster_to_the_slab_eV": 0.7, "distance_to_its_periodic_image_ang": 8.3, "atoms_from_its_middle_ang": ["Sb 1.45 -0.11 1.64", "Sb -1.55 -1.32 -0.83", "Sb 1.35 -1.51 -0.85", "Sb -1.44 0.08 1.66", "Sb 1.54 1.33 -0.82", "Sb -1.36 1.53 -0.81"], "nearest_slab_atoms_ang": ["C 1.04 -1.32 -4.47", "C -1.42 -1.32 -4.47", "C -1.42 1.51 -4.46", "C 1.04 1.51 -4.46", "C 2.27 0.80 -4.47", "C 1.04 -2.74 -4.45", "C 2.27 -0.61 -4.47", "C -2.64 -0.61 -4.46", "C -1.42 -2.74 -4.45", "C -1.42 2.93 -4.44", "C -0.19 0.80 -4.47", "C -2.64 0.80 -4.46", "C -0.19 -0.61 -4.48", "C 1.04 2.93 -4.44", "C 3.49 1.51 -4.44"]}}, "lone_adatom": {"binding_against_the_free_atom_eV": {"r²SCAN+rVV10": 0.17, "PBEsol": 0.04, "rev-vdW-DF2": 0.18}, "in_r²SCAN+rVV10": {"each_atom's_nearest_in_the_slab_ang": ["C 3.89"], "heights_over_the_clean_slab's_highest_atom_but_H_ang": [3.61], "largest_move_of_a_slab_atom_but_H_ang": 0.01, "bader_charge_e": 0.02, "atoms'_Hirshfeld_moments_muB": [2.9], "moment_of_the_cell_muB": 3.0, "work_function_eV": 4.34}}, "free_atom's_unpaired_electrons": {"r²SCAN+rVV10": 3.0, "PBEsol": 3.0, "rev-vdW-DF2": 3.0}, "clean_slab_in_r²SCAN+rVV10": {"work_function_eV": 4.27}, "other_runs": "Those of the lone adatom, the clean slab and the other references are in this pair's record of two atoms, and each smaller cluster's in its own.", "run_times": ["relaxations with a learned potential, and not DFT, 5 runs (56 atoms): 1 to 25 s each on one shared H100.", "search for a cluster's structures on the learned potential PET-MAD-S v1.6.0 (56 atoms): 336 s on 8 vCPUs (Intel Xeon).", "search for a cluster's structures on the learned potential PET-OMat-S v1.0.0 (56 atoms): 399 s on 8 vCPUs (AMD EPYC).", "r²SCAN+rVV10 points of a first look at a cluster, in the DFT code, 9 runs (56 atoms): 67 to 338 s each on 8 vCPUs (AMD EPYC, AMD EPYC 9755, Intel Xeon).", "r²SCAN+rVV10 points of a first look at a cluster (first steps chosen on PET-OMat-S v1.0.0, corrected to them), in the DFT code, 6 runs (56 atoms): 111 to 301 s each on 8 vCPUs (AMD EPYC, AMD EPYC 9755, Intel Xeon).", "r²SCAN+rVV10 points of a first look at a cluster (first steps chosen on PET-MAD-S v1.6.0, corrected to them), in the DFT code, 6 runs (56 atoms): 75 to 321 s each on 8 vCPUs (AMD EPYC, Intel Xeon).", "r²SCAN+rVV10 points that relax a cluster (first steps chosen on PET-OMat-S v1.0.0, corrected to them), in the DFT code, 3 runs (56 atoms): 50 to 151 s each on 8 vCPUs (AMD EPYC, Intel Xeon).", "r²SCAN+rVV10 points that relax a cluster, in the DFT code, 3 runs (56 atoms): 41 to 87 s each on 8 vCPUs (AMD EPYC, Intel Xeon).", "r²SCAN+rVV10 points that relax a cluster (first steps chosen on PET-MAD-S v1.6.0, corrected to them), in the DFT code, 2 runs (56 atoms): 31 to 111 s each on 8 vCPUs (AMD EPYC, Intel Xeon).", "r²SCAN+rVV10 points that relax a cluster, with the search for lower states, in the DFT code, 2 runs (56 atoms): 290 to 703 s each on 16 vCPUs (AMD EPYC, Intel Xeon Platinum 8375C).", "r²SCAN+rVV10 points that relax a cluster, with the search for lower states (first steps chosen on PET-OMat-S v1.0.0, corrected to them), in the DFT code (56 atoms): 281 s on 16 vCPUs (Intel Xeon).", "r²SCAN+rVV10 points that relax a cluster, with the search for lower states (first steps chosen on PET-MAD-S v1.6.0, corrected to them), in the DFT code (56 atoms): 151 s on 16 vCPUs (AMD EPYC).", "PBEsol points that relax a cluster, with the search for lower states, in the DFT code (56 atoms): 221 s on 16 vCPUs (Intel Xeon).", "rev-vdW-DF2 points that relax a cluster, with the search for lower states, in the DFT code (56 atoms): 236 s on 16 vCPUs (AMD EPYC 9755).", "r²SCAN+rVV10 single points of a cluster lifted off its slab, with the search for lower states, in the DFT code, 2 runs (6 atoms): 111 to 326 s each on 8 vCPUs (AMD EPYC 9755).", "PBEsol points that relax a cluster, with the search for lower states (first steps chosen on PET-OMat-S v1.0.0, corrected to them), in the DFT code (56 atoms): 67 s on 16 vCPUs (AMD EPYC).", "rev-vdW-DF2 points that relax a cluster, with the search for lower states (first steps chosen on PET-OMat-S v1.0.0, corrected to them), in the DFT code (56 atoms): 124 s on 16 vCPUs (Intel Xeon)."]}